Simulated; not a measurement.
{"material": "R-3m Bi(01-15) on Fm-3m CaTe(100)", "family": "metals on semiconductors and insulators", "design": {"substrate": "CaTe", "film": "Bi", "fit": 1}, "method": "One abrupt interface between two stoichiometric slabs in vacuum, at 0 K, with the film strained to the substrate. Each crystal was relaxed beforehand in r²SCAN+rVV10 in VASP. The learned potential PET-MAD ranked its faces and endings, and with D3 chose the arrangement, and but for a ferromagnet set the film's thinning and inner displacements and each slab's far face, which DFT holds as they are. r²SCAN+rVV10 in our DFT code (PAW, 480 eV, dipole correction) relaxed up to 6 Å on each side of the interface, and the same atoms of each slab alone, for up to three pairs of endings. The values are those of the pair with the highest work of separation less what its two cuts cost in the potential. Band edges are those of the unstrained bulk crystals in HSE06, plus any spin–orbit shift from r²SCAN in VASP, lined up by the atoms' potentials in each slab's middle, and followed to the interface along any field there.", "check_against_measurements": {"summary": "The barriers were compared with published measurements on 249 pairs, whatever face was measured and with a pair's two barriers related by its measured gap, and were 0.45 eV off for electrons and 0.53 for holes (root mean square), with the largest misses on wide gaps. Their differences between two substrates under one metal beat predicting none, though for electrons only narrowly without the gaps of over 5 eV, but those between two metals on one substrate didn't: they were 0.44 eV off against 0.38, though 70% of those measured at 0.2 eV or more had the right sign. The works were compared with those of 62 pairs, mostly from liquid drops on ceramics or glass and then raised by 28% (the median by which the solid metals' calculated surface energies exceed their liquids' measured surface tensions), and were 0.76 J/m² too high on average, most of all on nitrides, SiC and diamond, and their differences were worse than predicting none (1.04 against 0.54 J/m²). The dipole is unchecked. Where two metals' barriers were calculated to differ by 0.65 eV or more, the measured difference was typically a third of that, so a ranking of metals is the calculation's, and may not hold in real contacts. The 25 electron barriers that were calculated at 0.6 eV or less, with 1.5 eV or more for holes, were 0.5 eV too low on average. About a fifth of the library was added after this comparison: most of its magnets, ordered alloys and semimetals, every crystal of over 24 atoms, and those with Pr, Nd or a noble gas. Eleven electron barriers with those metals, seven of them Cr's, were then 0.77 eV off, or 0.43 without Cr on BN, which was 2.2 eV too low. Three more were stopped unfinished.", "properties": {"electron barrier": {"bar": "missed, with an error in a change of substrate of 0.63 eV, against a bar of 0.40 and 1.31 for predicting no change", "least_change_taken_as_resolved": "0.65 eV"}, "hole barrier": {"bar": "missed, with an error in a change of substrate of 0.80 eV, against a bar of 0.40 and 1.71 for predicting no change", "least_change_taken_as_resolved": "0.8 eV"}}, "failed": {"a barrier's change between two metals on one substrate": "an error of 0.44 eV, against a bar of 0.40 and 0.38 for predicting no change", "work of separation": "an error in a change of 1.04 J/m², against a bar of 0.45 and 0.54 for predicting no change"}}, "known_limit": "Against measurements of liquid metals on crystals with a gap, this method's works of separation did worse than predicting no change. They are those of ideal, clean faces, and can be many times the measured ones, above all on diamond, SiC and nitrides. Our DFT code often warns that a k-mesh, which is shifted off Γ, lacks the crystal's symmetry. For 107 bulk crystals with that warning, the HSE06 gaps were within 0.1 eV of VASP's. Its effect on the slabs is untested.", "warnings": ["Nothing tests whether the two crystals would react, or whether this interface could be grown. Other faces, endings or oxygen contents can give very different values."], "substrate": {"formula": "CaTe", "space_group": "Fm-3m", "lattice_lengths_A": [6.36, 6.36, 6.36], "face": "(100)", "cells_in_the_ending": 1, "outer_planes_before_relaxing": "CaTe, CaTe at 3.2 Å", "hse06_gap_eV": 2.02, "spin_orbit_coupling_included": true, "bare_ionisation_energy_eV": 4.66, "bare_electron_affinity_eV": 2.64}, "film": {"formula": "Bi", "space_group": "R-3m", "lattice_lengths_A": [4.524, 4.524, 12.052], "face": "(01-15)", "cells_in_the_ending": 1, "outer_planes_before_relaxing": "Bi, Bi at 0.7 Å, Bi at 2.1 Å, Bi at 2.7 Å", "bare_work_function_eV": 4.01}, "fit": "4 cells of Bi(01-15) on 7 of CaTe(100), with [3-411] along [01-3], in 141.6 Å² and 132 atoms; the film is strained by +4.1% and −2.0% in the plane and −0.3% along its normal", "values": {"electron_barrier_eV": 1.21, "hole_barrier_eV": 0.81, "work_of_separation_J_per_m2": 0.34, "shortest_distance_across_A": 3.3, "interface_dipole_eV": 0.16}, "standard_errors": {}, "definitions": {"electron_barrier_eV": "The substrate's conduction edge less the Fermi level.", "hole_barrier_eV": "The Fermi level less the substrate's valence edge.", "work_of_separation_J_per_m2": "The energy to part the interface into two relaxed slabs, with the film still strained.", "shortest_distance_across_A": "The shortest distance between an atom of the substrate and one of the film.", "interface_dipole_eV": "How far joining raises the film's levels against the substrate's, from where a common vacuum level puts them."}, "search": ["the learned potential PET-MAD, with D3's dispersion, relaxed 32 placings, and has a work of separation of 0.31 J/m² for this one", "CaTe ends, before relaxing and in one cell of its face, in CaTe, CaTe at 3.2 Å", "Bi ends, before relaxing and in one cell of its face, in Bi, Bi at 0.7 Å, Bi at 2.1 Å, Bi at 2.7 Å"], "other_endings": [], "bonding": "shortest distance across 3.30 Å (Bi–Ca, the film's atom first); contacts within 1.17 times their covalent radii and 0.7 Å of both atoms' shortest: Bi–Ca 2.8 per nm² at 3.30–3.63 Å", "structure": {"cell_A": [[4.497, 8.994, 0.0], [-13.491, 4.497, 0.0], [0.0, 0.0, 43.2]], "symbols": "Ca Te Ca Te Ca Te Ca Te Ca Te Ca Te Ca Te Ca Te Ca Te Ca Te Ca Te Ca Te Ca Te Ca Te Ca Te Ca Te Ca Te Ca Te Ca Te Ca Te Ca Te Ca Te Ca Te Ca Te Ca Te Ca Te Ca Te Ca Te Ca Te Ca Te Ca Te Ca Te Ca Te Ca Te Ca Te Ca Te Ca Te Ca Te Ca Te Ca Te Ca Te Ca Te Bi Bi Bi Bi Bi Bi Bi Bi Bi Bi Bi Bi Bi Bi Bi Bi Bi Bi Bi Bi Bi Bi Bi Bi Bi Bi Bi Bi Bi Bi Bi Bi Bi Bi Bi Bi Bi Bi Bi Bi Bi Bi Bi Bi Bi Bi Bi Bi", "substrate_atoms": 84, "positions_from_the_learned_potential_A": [[-6.74, 6.74, 6.95], [-8.99, 4.5, 6.79], [-8.99, 4.5, 9.99], [-6.74, 6.75, 10.04], [-6.75, 6.75, 13.2], [-8.99, 4.5, 13.2], [-8.99, 4.5, 16.38], [-6.75, 6.75, 16.38], [-6.75, 6.75, 19.57], [-9.0, 4.49, 19.51], [-8.97, 4.48, 22.6], [-6.76, 6.77, 22.73], [-6.74, 11.24, 6.95], [-8.99, 8.99, 6.79], [-8.99, 9.0, 9.99], [-6.74, 11.24, 10.04], [-6.75, 11.24, 13.2], [-8.99, 8.99, 13.2], [-8.99, 8.99, 16.38], [-6.75, 11.24, 16.38], [-6.75, 11.24, 19.58], [-9.0, 8.99, 19.53], [-9.0, 9.01, 22.64], [-6.74, 11.22, 22.76], [-2.24, 6.74, 6.95], [-4.49, 4.5, 6.79], [-4.49, 4.5, 9.99], [-2.25, 6.75, 10.04], [-2.25, 6.75, 13.2], [-4.5, 4.5, 13.2], [-4.5, 4.5, 16.38], [-2.25, 6.75, 16.38], [-2.25, 6.75, 19.55], [-4.5, 4.49, 19.52], [-4.5, 4.47, 22.63], [-2.28, 6.77, 22.67], [-6.74, 2.25, 6.95], [-4.49, 8.99, 6.79], [-4.49, 9.0, 9.99], [-6.74, 2.25, 10.04], [-2.25, 11.24, 13.2], [-4.5, 8.99, 13.2], [-4.5, 8.99, 16.38], [-2.25, 11.24, 16.38], [-2.25, 11.23, 19.61], [-4.5, 9.0, 19.53], [-4.5, 9.0, 22.64], [-2.25, 11.23, 22.84], [-11.24, 6.74, 6.95], [-13.49, 4.5, 6.79], [-13.48, 4.5, 9.99], [-11.24, 6.75, 10.04], [-11.24, 6.75, 13.2], [0.0, 0.0, 13.2], [0.0, 0.0, 16.38], [-11.24, 6.75, 16.38], [-11.25, 6.75, 19.6], [-13.49, 4.5, 19.55], [-13.47, 4.51, 22.67], [-11.23, 6.76, 22.82], [2.25, 6.74, 6.95], [0.0, 4.5, 6.79], [0.01, 4.5, 9.99], [2.25, 6.75, 10.04], [2.25, 6.75, 13.2], [0.0, 4.5, 13.2], [0.0, 4.5, 16.38], [2.25, 6.75, 16.38], [2.24, 6.74, 19.56], [-0.01, 4.49, 19.55], [-0.02, 4.51, 22.69], [2.23, 6.74, 22.68], [-2.24, 2.25, 6.95], [0.0, 8.99, 6.79], [0.01, 9.0, 9.99], [-2.25, 2.25, 10.04], [-2.25, 2.25, 13.2], [0.0, 8.99, 13.2], [0.0, 8.99, 16.38], [-2.25, 2.25, 16.38], [-2.24, 2.25, 19.62], [0.0, 9.0, 19.55], [0.0, 9.0, 22.69], [-2.24, 2.25, 22.86], [-0.17, 7.09, 36.41], [-1.99, 4.77, 35.58], [-3.41, 9.61, 34.51], [-0.72, 8.4, 33.73], [-2.09, 5.45, 32.53], [0.63, 4.17, 31.8], [-1.11, 9.33, 30.24], [-2.9, 6.95, 29.47], [0.22, 5.08, 28.48], [-1.58, 10.65, 27.54], [-3.01, 7.64, 26.47], [-0.32, 6.34, 25.79], [-4.67, 5.97, 36.41], [-6.49, 3.65, 35.58], [-7.91, 8.49, 34.51], [-5.21, 7.27, 33.73], [-6.58, 4.32, 32.53], [-3.87, 3.05, 31.8], [-5.59, 8.21, 30.26], [-7.39, 5.83, 29.51], [-4.28, 3.95, 28.45], [-6.08, 9.55, 27.58], [-7.53, 6.59, 26.54], [-4.86, 5.3, 25.84], [-9.17, 4.84, 36.41], [-6.49, 11.52, 35.58], [1.09, 2.87, 34.51], [-9.71, 6.15, 33.73], [-6.58, 12.19, 32.53], [-3.87, 10.92, 31.8], [-10.09, 7.07, 30.28], [-11.9, 4.7, 29.51], [-4.25, 11.85, 28.43], [-10.57, 8.42, 27.61], [-12.06, 5.47, 26.53], [-9.36, 4.25, 25.85], [-9.17, 12.71, 36.41], [2.5, 5.9, 35.58], [-3.41, 1.74, 34.51], [-0.72, 0.53, 33.73], [2.41, 6.57, 32.53], [-8.37, 9.79, 31.8], [-1.12, 1.45, 30.25], [1.58, 8.07, 29.45], [-8.76, 10.74, 28.47], [-1.59, 2.78, 27.57], [1.45, 8.78, 26.44], [-9.33, 12.02, 25.79]], "relaxed_positions_A": [[-6.74, 6.74, 6.95], [-8.99, 4.5, 6.79], [-8.99, 4.5, 9.99], [-6.74, 6.75, 10.04], [-6.75, 6.75, 13.2], [-8.99, 4.5, 13.2], [-8.99, 4.5, 16.38], [-6.75, 6.75, 16.38], [-6.74, 6.75, 19.56], [-8.99, 4.5, 19.52], [-8.98, 4.48, 22.6], [-6.75, 6.77, 22.77], [-6.74, 11.24, 6.95], [-8.99, 8.99, 6.79], [-8.99, 9.0, 9.99], [-6.74, 11.24, 10.04], [-6.75, 11.24, 13.2], [-8.99, 8.99, 13.2], [-8.99, 8.99, 16.38], [-6.75, 11.24, 16.38], [-6.75, 11.24, 19.58], [-9.0, 8.99, 19.53], [-9.0, 9.0, 22.64], [-6.75, 11.22, 22.79], [-2.24, 6.74, 6.95], [-4.49, 4.5, 6.79], [-4.49, 4.5, 9.99], [-2.25, 6.75, 10.04], [-2.25, 6.75, 13.2], [-4.5, 4.5, 13.2], [-4.5, 4.5, 16.38], [-2.25, 6.75, 16.38], [-2.25, 6.75, 19.54], [-4.5, 4.49, 19.53], [-4.5, 4.46, 22.63], [-2.28, 6.76, 22.69], [-6.74, 2.25, 6.95], [-4.49, 8.99, 6.79], [-4.49, 9.0, 9.99], [-6.74, 2.25, 10.04], [-2.25, 11.24, 13.2], [-4.5, 8.99, 13.2], [-4.5, 8.99, 16.38], [-2.25, 11.24, 16.38], [-2.25, 11.23, 19.6], [-4.5, 9.0, 19.53], [-4.5, 9.01, 22.65], [-2.25, 11.22, 22.86], [-11.24, 6.74, 6.95], [-13.49, 4.5, 6.79], [-13.48, 4.5, 9.99], [-11.24, 6.75, 10.04], [-11.24, 6.75, 13.2], [0.0, 0.0, 13.2], [0.0, 0.0, 16.38], [-11.24, 6.75, 16.38], [-11.25, 6.75, 19.59], [-13.49, 4.5, 19.55], [-13.48, 4.51, 22.66], [-11.23, 6.76, 22.86], [2.25, 6.74, 6.95], [0.0, 4.5, 6.79], [0.01, 4.5, 9.99], [2.25, 6.75, 10.04], [2.25, 6.75, 13.2], [0.0, 4.5, 13.2], [0.0, 4.5, 16.38], [2.25, 6.75, 16.38], [2.24, 6.74, 19.54], [-0.01, 4.49, 19.55], [-0.02, 4.5, 22.68], [2.23, 6.74, 22.7], [-2.24, 2.25, 6.95], [0.0, 8.99, 6.79], [0.01, 9.0, 9.99], [-2.25, 2.25, 10.04], [-2.25, 2.25, 13.2], [0.0, 8.99, 13.2], [0.0, 8.99, 16.38], [-2.25, 2.25, 16.38], [-2.25, 2.25, 19.6], [0.0, 9.0, 19.55], [0.01, 9.01, 22.67], [-2.24, 2.24, 22.88], [-0.27, 7.09, 36.41], [-2.09, 4.77, 35.57], [-3.51, 9.61, 34.5], [-0.81, 8.4, 33.73], [-2.18, 5.45, 32.53], [0.53, 4.17, 31.79], [-1.11, 9.33, 30.19], [-2.89, 6.94, 29.42], [0.19, 5.09, 28.52], [-1.6, 10.68, 27.52], [-2.98, 7.65, 26.44], [-0.29, 6.32, 25.81], [-4.77, 5.97, 36.41], [-6.59, 3.65, 35.57], [-8.01, 8.49, 34.5], [-5.31, 7.27, 33.73], [-6.68, 4.32, 32.53], [-3.97, 3.05, 31.79], [-5.59, 8.22, 30.2], [-7.38, 5.82, 29.48], [-4.29, 3.96, 28.5], [-6.1, 9.57, 27.55], [-7.51, 6.58, 26.53], [-4.83, 5.28, 25.86], [-9.27, 4.84, 36.41], [-6.59, 11.52, 35.57], [0.99, 2.87, 34.5], [-9.81, 6.15, 33.73], [-6.68, 12.19, 32.53], [-3.97, 10.92, 31.79], [-10.09, 7.08, 30.22], [-11.89, 4.69, 29.48], [-4.27, 11.85, 28.48], [-10.61, 8.44, 27.57], [-12.02, 5.46, 26.52], [-9.34, 4.2, 25.86], [-9.27, 12.71, 36.41], [2.41, 5.9, 35.57], [-3.51, 1.74, 34.5], [-0.81, 0.53, 33.73], [2.31, 6.57, 32.53], [-8.47, 9.79, 31.79], [-1.12, 1.45, 30.2], [1.58, 8.06, 29.39], [-8.78, 10.74, 28.51], [-1.62, 2.8, 27.54], [1.49, 8.79, 26.42], [-9.3, 11.99, 25.8]], "largest_force_eV_per_A": 0.031}, "run_times": ["structure search with the learned potential PET-MAD and D3 (132 atoms): 146 s on 16 vCPUs (Intel Xeon).", "r²SCAN+rVV10 potentials and edges of a bulk crystal in our DFT code (2 atoms): 4 s on 16 vCPUs (AMD EPYC).", "HSE06 band edges of a bulk crystal in our DFT code (2 atoms): 4 s on 16 vCPUs (AMD EPYC).", "r²SCAN+rVV10 relaxation of a slab in our DFT code, 3 runs (48 to 132 atoms): 54 to 308 s each on 16 vCPUs (AMD EPYC).", "r²SCAN+rVV10 single point of a slab in our DFT code, 3 runs (48 to 132 atoms): 67 to 620 s each on 16 vCPUs (AMD EPYC, Intel Xeon)."]}